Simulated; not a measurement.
{"material": "amorphous Sb₁₆Se₈₄", "family": "chalcogenide glasses", "design": {"Ge": 0, "As": 0, "Sb": 16, "Si": 0, "Ga": 0, "chalcogens": {"Se": 100}}, "nominal_atomic_percent": {"Sb": 16, "Se": 84.0}, "method": "One small cell of this glass. Two learned potentials were used, both NEPs fitted to r²SCAN-D3. The second is the first, fitted further with 1,739 structures of Sb with S, Se or Te. The second quenched this cell from the melt, at the density of its own larger glasses. The first's quench, which is also among the runs, only gave the glass's own record its density. r²SCAN-D3 in the DFT code relaxed the atoms without spin, with the volume held, and HSE06 was run on the result. A gap lies between a cell's highest filled and lowest empty levels at Γ. The gap without tail states leaves about four orbitals per hundred atoms out of each band. The formation energy is from the elements' crystals, with no correction. The quench is many orders of magnitude faster than any real melt's, and the glass has no hydrogen or pores, so a deposited film may be denser or lighter. This composition may crystallise or unmix when it is really melted. The potentials' structures are approximate, which can leave the gaps a little too narrow, and the second's haven't been compared with measurements. No glass with Sb and without Ge was compared with measurements.", "check_against_measurements": "None of these values has been checked against measurements.", "atoms_in_the_cell": {"Sb": 12, "Se": 65}, "shows_crystalline_order": false, "formation_energy_ev_per_atom": -0.001, "r2scan_gap_ev": null, "r2scan_gap_without_tail_states_ev": 1.454, "hse06_gap_ev": null, "hse06_gap_without_tail_states_ev": 1.991, "relaxation": {"converged": true, "largest_force_left_ev_per_angstrom": 0.038}, "structure_from_the_learned_potential": {"cubic_cell_side_angstrom": 13.521, "positions_angstrom": {"Sb": [[7.506, 8.754, 4.169], [11.974, 11.374, 5.465], [0.903, 4.038, 5.743], [3.298, 2.912, 10.206], [1.661, 0.103, 8.116], [11.046, 8.894, 9.373], [3.83, 5.807, 4.556], [10.353, 0.57, 10.866], [12.139, 10.147, 0.337], [3.955, 9.183, 2.096], [1.51, 7.523, 13.058], [6.969, 9.573, 12.898]], "Se": [[5.348, 6.087, 10.379], [5.79, 6.2, 12.726], [6.739, 10.191, 10.346], [9.774, 9.337, 2.913], [8.413, 10.635, 7.01], [2.661, 10.089, 8.202], [6.561, 1.568, 10.953], [5.58, 13.294, 12.102], [9.361, 3.1, 6.848], [13.196, 5.444, 9.96], [12.357, 2.167, 2.994], [9.903, 11.649, 11.851], [5.916, 12.436, 5.086], [10.225, 11.206, 8.41], [11.201, 8.979, 4.736], [0.337, 0.708, 5.911], [0.143, 12.378, 11.043], [9.986, 2.123, 12.938], [1.282, 8.29, 8.785], [1.506, 6.544, 5.426], [11.847, 4.18, 11.475], [12.552, 4.304, 3.86], [4.914, 5.951, 6.99], [6.83, 11.847, 2.964], [5.533, 8.231, 7.022], [8.109, 5.91, 12.994], [4.119, 0.649, 7.357], [9.095, 5.692, 9.592], [1.699, 13.141, 4.319], [5.691, 2.215, 2.828], [2.034, 13.09, 12.211], [6.933, 3.343, 4.474], [10.522, 1.305, 4.252], [4.865, 11.647, 1.698], [12.113, 5.033, 7.867], [7.844, 12.834, 6.325], [12.837, 12.575, 1.08], [6.754, 2.79, 0.848], [8.063, 0.528, 9.553], [3.195, 4.049, 0.445], [1.633, 12.476, 0.925], [7.902, 4.083, 8.439], [8.183, 4.977, 3.252], [3.53, 9.148, 13.063], [6.188, 7.79, 2.11], [8.495, 1.195, 0.961], [3.047, 5.531, 10.298], [8.504, 6.443, 5.028], [10.541, 12.586, 3.59], [11.408, 2.774, 7.95], [8.509, 11.555, 0.206], [9.061, 8.013, 12.537], [4.417, 2.925, 7.827], [5.002, 11.748, 10.439], [0.988, 2.38, 9.156], [0.353, 8.662, 1.582], [13.458, 10.095, 11.549], [2.994, 3.352, 4.357], [13.047, 4.493, 13.447], [12.858, 8.635, 7.464], [9.089, 7.59, 8.184], [3.685, 9.425, 6.196], [0.792, 10.986, 4.294], [1.283, 2.905, 13.202], [2.401, 5.975, 1.523]]}}, "structure_relaxed_by_dft": {"cubic_cell_side_angstrom": 13.521, "positions_angstrom": {"Sb": [[7.881, 8.871, 4.21], [12.232, 11.359, 5.444], [0.906, 3.89, 6.016], [3.373, 2.78, 10.096], [1.24, 13.429, 8.263], [10.795, 9.411, 9.293], [3.203, 5.908, 4.183], [10.542, 0.743, 11.899], [12.987, 10.349, 1.317], [4.197, 9.207, 2.385], [1.689, 7.238, 13.26], [7.072, 9.49, 12.855]], "Se": [[5.29, 6.054, 9.786], [5.759, 6.445, 12.149], [7.338, 10.048, 10.347], [10.099, 9.433, 2.813], [8.092, 11.183, 7.178], [2.732, 9.982, 8.083], [6.685, 1.465, 10.484], [5.712, 13.148, 11.623], [9.656, 3.692, 6.95], [13.178, 5.455, 10.429], [11.979, 2.135, 3.38], [10.432, 11.765, 12.7], [5.658, 12.706, 5.333], [10.312, 11.6, 7.889], [11.48, 8.965, 4.687], [0.546, 0.788, 5.798], [13.309, 11.386, 11.054], [9.491, 1.886, 0.428], [1.255, 8.387, 8.949], [1.129, 6.474, 5.582], [11.254, 4.955, 11.84], [12.385, 4.187, 4.372], [4.937, 5.702, 6.139], [6.818, 11.947, 3.322], [5.481, 8.004, 6.259], [7.911, 5.845, 12.731], [3.823, 0.162, 7.962], [8.655, 6.395, 9.468], [2.023, 13.091, 4.449], [5.724, 3.814, 2.445], [2.077, 11.667, 10.962], [7.822, 3.466, 3.331], [10.327, 1.051, 4.773], [4.998, 11.706, 1.888], [12.241, 5.236, 8.341], [7.437, 13.432, 6.575], [0.543, 12.747, 0.66], [6.003, 3.008, 0.174], [8.797, 0.675, 9.945], [2.065, 3.326, 13.275], [2.566, 12.796, 13.142], [7.909, 4.491, 8.32], [9.152, 5.349, 2.893], [3.623, 8.993, 13.394], [6.467, 7.917, 2.244], [7.258, 1.128, 0.626], [3.05, 5.387, 9.963], [8.914, 6.539, 4.889], [10.524, 12.449, 3.786], [11.412, 2.954, 8.293], [8.483, 11.432, 0.435], [9.135, 7.913, 12.534], [4.018, 2.475, 7.61], [5.429, 11.422, 10.092], [0.884, 2.004, 9.736], [0.586, 8.05, 1.943], [13.061, 9.408, 12.313], [2.741, 3.377, 4.237], [12.344, 4.938, 0.365], [12.76, 8.51, 7.75], [9.206, 8.018, 7.776], [3.507, 9.248, 5.957], [1.029, 10.956, 4.053], [13.418, 2.866, 0.623], [2.816, 5.177, 0.969]]}}, "notes_on_the_results": {"why_null": "Values of r2scan_gap_ev and hse06_gap_ev that aren't known to be sound are left out."}, "run_times": ["the first learned potential's quench at 0.5 K/ps in LAMMPS, 4 melts to a run, 4 runs (400 atoms): 5,375 to 6,196 s each on 4 vCPUs (AMD EPYC).", "the second learned potential's quench at 0.5 K/ps in LAMMPS, 16 melts to a run: 7,482 s on 16 vCPUs (AMD EPYC).", "the second learned potential's quench of small cells in LAMMPS, 6 cells to a run: 124 s on 8 vCPUs (AMD EPYC).", "r²SCAN-D3 relaxation of the atoms in the DFT code, 6 cells to a run: 1,274 s on 16 vCPUs (Intel Xeon).", "HSE06 single point, 6 cells to a run: 183 s on 16 vCPUs (AMD EPYC).", "r²SCAN-D3 single point, 6 cells to a run: 44 s on 16 vCPUs (AMD EPYC)."]}